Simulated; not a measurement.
{"formula": "BaAu6Sn2", "space_group": "P4/mmm", "property": "Bader charges", "method": {"name": "r²SCAN, with Bader's analysis of the density", "program": "our DFT code", "known_error": "In our tests on over 100 crystals, our DFT code's and VASP's mean charges of an element differed by 0.01 e in the median, and by about 0.3 e at most, in perchlorates, where our DFT code's match a calculation with all the electrons."}, "notes": ["Sites are numbered by element in the order of the structure's list, and are given only where an element's atoms differ by 0.05 e or more.", "A Bader charge is not an oxidation state: in a salt it's usually smaller, and in an alloy it also counts how the atoms share the space.", "Our own script averages the atoms' charges, and gives any maximum of the density on a bond between two like atoms of a non-metal or metalloid to those atoms.", "Electrons between the atoms, as in an electride, count as an atom's unless the density has a maximum there.", "The values leave out spin–orbit coupling."], "values": {"mean_charges_e": {"Ba": 1.35, "Au": -0.33, "Sn": 0.31}, "charges_of_unlike_sites_e": {"Au1": -0.09, "Au2": -0.18, "Au3": -0.42}, "mean_basin_volumes_Å3": {"Ba": 27.3, "Au": 21.7, "Sn": 23.6}}, "structure": {"cell": {"a": 4.859, "c": 8.659}, "sites": [["Ba", "1a", 0, 0, 0], ["Au", "1b", 0, 0, 0.5], ["Au", "1d", 0.5, 0.5, 0.5], ["Au", "4i", 0, 0.5, 0.3184], ["Sn", "2h", 0.5, 0.5, 0.1689]], "relaxed_in": "r²SCAN", "starting_structure": "a guess, made by putting other elements into a known structure and scaling its cell"}, "ground_state": {"method": "r²SCAN", "program": "our DFT code", "energy_above_hull_meV_per_atom": 52, "magnetic_order": "none"}, "run_times": {"this_property": ["Our DFT code, r²SCAN single point with Bader charges (9 atoms, 392 k-points): 22 s on 4 vCPUs (AMD EPYC)."]}}